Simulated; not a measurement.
{"property": "how strain changes a point defect's energies", "host": "polar Hf0.5Zr0.5O2 with its cations ordered", "formula": "HfZrO4", "defect": "Al on a site of Hf paired with Si on a site of Hf", "symbol": "Al_Hf–Si_Hf", "method": "Plane-wave PAW DFT, in a supercell of 144 sites with one k-point away from Γ, Gaussian smearing of 0.01 eV and no symmetry, at 0 K and without vibrations, dispersion or spin–orbit coupling. Each charge starts from its own lowest site, structure and spin, which a search of many sites, rebonded shapes and random moves had found in r²SCAN and HSE06, without strain and with an older build. HSE06 relaxed the atoms to 0.005 eV/Å without strain, and to 0.01 at each strain of the series. DD-r²SCAN and r²SCAN each moved the atoms again, without strain. Each method has its own lattice and elastic constants, and its cutoff's middle is 510 eV in HSE06, 570 eV in DD-r²SCAN and 570 eV in r²SCAN. DD-r²SCAN is a dielectric-dependent global hybrid on r²SCAN, whose 20.5% of exact exchange is the inverse of r²SCAN's optical permittivity. Each relaxed cell was searched for lower electronic states. A strained one starts from the unstrained structure and magnetic order, so another form may come lower under strain. Dipoles come from the stress less the perfect supercell's, averaged over the defect's own symmetry. Charged formation energies have Kumagai and Oba's correction, with r²SCAN's static permittivity and its slope in the strain. Their dipoles take the band edge's own slope, in place of the program's estimated offset.", "known_error": "Against measurements, and as a share of their mean size, HSE06 missed the volumes of 12 dopants in Si, Ge, GaAs and diamond by 20% on average, the pressure shifts of 16 levels in Si, Ge, GaAs and InP by 19%, and the traceless dipoles of 6 defects in Si and diamond by 26%, with every clear sign right. Most of those levels' shifts are largely the band's own. No other host was checked, and so no oxide or nitride.", "definitions": "Strain and stress are positive in tension. The conventional cell's a lies along x and its b in the plane of x and y, and tensors are listed as xx, yy, zz, yz, xz and xy. The elastic dipole is minus the formation energy's slope in the strain, with the atoms' chemical potentials fixed. The relaxation volume is that energy's slope in the pressure, where 1 Å³ is 6.24 meV/GPa. It's the crystal's change of volume at a fixed number of sites. An atom's listed neighbours are only its nearest, and may leave out bonds that are over about a tenth longer. A charged defect's values depend on where its electrons go, and have the Fermi level tied to the valence band's top unless they name the conduction band. Where a strain splits either edge, dipoles and slopes take its mean, while the series takes the highest valence state and the lowest conduction one. Under biaxial strain the crystal is a film on the named plane with a free face, and under uniaxial stress a bar along the named direction with free sides, both by linear elasticity. The values hold only for the printed form and its copies under the host's symmetry. Any form on an unlike site or along an unlike bond wasn't strained, though it can lie close in energy and have slopes of the other sign.", "notes": ["By the search it can also take the charge -3, 0, +1 and +2, at which it wasn't strained."], "host_crystal": {"space_group": "Pc", "a_b_c_Å": {"HSE06": [5.256, 5.046, 5.072], "DD-r²SCAN": [5.242, 5.034, 5.059], "r²SCAN": [5.265, 5.051, 5.078]}, "β_in_HSE06_degrees": 90.2, "volume_per_atom_Å3": {"HSE06": 11.21, "DD-r²SCAN": 11.13, "r²SCAN": 11.25}, "bulk_modulus_GPa": {"HSE06": 215, "DD-r²SCAN": 227, "r²SCAN": 214}, "elastic_constants_in_HSE06_GPa": {"C11": 370, "C12": 141, "C13": 105, "C22": 415, "C23": 132, "C25": 3, "C33": 406, "C35": 3, "C44": 95, "C46": -2, "C55": 88, "C66": 130}, "band_gap_eV": {"HSE06": 5.63, "DD-r²SCAN": 6.36, "r²SCAN": 4.47}, "gap_under_pressure_meV_per_GPa": {"HSE06": 10.9, "DD-r²SCAN": 13.5, "r²SCAN": 13.0}, "dipole_to_add_per_unit_charge_for_the_conduction_band_in_HSE06_eV": [-0.3, 3.6, 4.3, 0.0, 0.6, 0.0]}, "states": [{"charge": -1, "net_spin_μB": 0, "structure_in_HSE06": {"point_group_within_0.1_Å": "1", "in_words": "One Si has 4 O at 1.63 to 1.69 Å, and lies 0.88 Å from a site of Hf, which in the perfect crystal has 7 neighbours at a mean 2.15 Å. One Al has 6 O at 1.88 to 2.01 Å, and lies 0.34 Å from a site of Hf, which in the perfect crystal has 7 neighbours at a mean 2.15 Å. The host's other largest moves are O by 0.73 Å, O by 0.46 Å, O by 0.37 Å and O by 0.36 Å.", "nearest_atoms_Å": ["Al 1.21 -1.00 0.19", "Si -1.21 0.99 -0.19", "O -2.47 0.12 -0.75", "O 0.15 0.24 -0.75", "O -1.15 0.75 1.45", "O -0.93 2.41 -1.06", "O 1.49 0.04 1.76", "O 2.23 -2.28 1.26", "O 1.86 -2.26 -1.18", "O 2.69 0.01 -0.67", "O -0.31 -1.96 1.10", "O -0.86 -2.22 -1.45"]}, "Bader_charges_and_volumes_in_HSE06": "Si +3.28 e and 3.0 Å³; Al +2.59 e and 3.4 Å³; the perfect host's Hf +2.78 e and 9.7 Å³; the perfect host's O -1.38 e and 11.9 Å³; the perfect host's Zr +2.74 e and 9.8 Å³", "elastic_dipole_eV": {"HSE06": [8.1, 0.1, -2.9, 9.3, 6.9, -1.3], "DD-r²SCAN": [7.4, 0.0, -2.8, 9.5, 6.8, -1.5], "r²SCAN": [8.0, 0.6, -2.5, 9.1, 6.4, -1.4]}, "relaxation_volume_Å3": {"HSE06": 1.4, "DD-r²SCAN": 1.1, "r²SCAN": 1.6}, "relaxation_volume_with_the_Fermi_level_at_the_conduction_band_Å3": {"HSE06": -0.3, "DD-r²SCAN": -1.1, "r²SCAN": -0.5}, "slopes_of_the_formation_energy": {"meV_per_%_of_biaxial_strain": {"(0 0 1)": {"HSE06": -98, "DD-r²SCAN": -90, "r²SCAN": -101}}, "meV_per_%_of_strain_under_uniaxial_stress": {"[1 0 0]": {"HSE06": -86, "DD-r²SCAN": -81, "r²SCAN": -84}}}}], "agreement_of_the_methods": "Each of the defect's volumes and slopes has 3 methods. Of the 4 that aren't close to zero, they agree on every sign, and their range is a median 21% of the largest size.", "series_in_HSE06": {"hydrostatic_pressure": {"volume_change_%": [-1.5, 0.0, 1.5], "pressure_GPa": [3.38, 0.0, -3.06], "band_gap_eV": [5.668, 5.627, 5.598], "charge_-1": {"change_in_formation_energy_meV": [14, 0, -36], "mean_distance_from_Si_to_its_4_nearest_O_Å": [1.657, 1.657, 1.658], "mean_distance_from_Al_to_its_6_nearest_O_Å": [1.947, 1.953, 1.958]}}, "biaxial_strain_on_(0 0 1)": {"strain_%": [-2.0, -1.0, 0.0, 1.0, 2.0], "stress_GPa": [-10.21, -4.89, 0.0, 4.36, 8.01], "volume_change_per_unit_strain": 1.42, "band_gap_eV": [5.648, 5.638, 5.627, 5.625, 5.643], "rise_of_the_valence_top_beyond_its_mean_slope_meV": [0, -1, 0, -4, -19], "charge_-1": {"change_in_formation_energy_meV": [40, 57, 0, -128, -316], "mean_distance_from_Si_to_its_4_nearest_O_Å": [1.66, 1.659, 1.657, 1.656, 1.655], "mean_distance_from_Al_to_its_6_nearest_O_Å": [1.942, 1.948, 1.953, 1.957, 1.961]}}, "uniaxial_stress_along_[1 0 0]": {"strain_%": [-1.0, 0.0, 1.0], "stress_GPa": [-3.24, 0.0, 2.98], "volume_change_per_unit_strain": 0.55, "band_gap_eV": [5.607, 5.627, 5.648], "charge_-1": {"change_in_formation_energy_meV": [70, 0, -100], "mean_distance_from_Si_to_its_4_nearest_O_Å": [1.657, 1.657, 1.658], "mean_distance_from_Al_to_its_6_nearest_O_Å": [1.952, 1.953, 1.953]}}}, "run_times": ["HSE06 relaxation and search for lower states of the perfect supercell, in the DFT code (144 atoms): 38 s on one H100.", "HSE06 relaxation and search for lower states, in the DFT code (144 atoms): 44 s on one H100.", "HSE06 relaxations and searches for lower states under strain of the perfect supercell, in the DFT code, 2 runs (144 atoms): 71 to 140 s each on one H200.", "HSE06 relaxations and searches for lower states under strain of the perfect supercell, in the DFT code (144 atoms): 72 s on one H100.", "HSE06 relaxations and searches for lower states under strain, in the DFT code (144 atoms): 258 s on one H100.", "DD-r²SCAN relaxation and search for lower states of the perfect supercell, in the DFT code (144 atoms): 51 s on one H100.", "DD-r²SCAN relaxation and search for lower states, in the DFT code (144 atoms): 49 s on one H100.", "r²SCAN relaxation and search for lower states of the perfect supercell, in the DFT code (144 atoms): 185 s on 8 vCPUs (AMD EPYC).", "r²SCAN relaxation and search for lower states, in the DFT code (144 atoms): 408 s on 8 vCPUs (Intel Xeon)."]}